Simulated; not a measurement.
{"formula": "Ba9SrTi10O30", "space_group": "P4", "property": "the electronic and static permittivities, Born charges and optical vibrations at Γ", "method": {"name": "the dielectric response, starting from the crystal as relaxed in r²SCAN", "program": "our DFT code", "run_in": "r²SCAN", "as_run": ["Our DFT code calculated the response to a field and the vibrations at Γ by perturbation theory in r²SCAN, for the relaxed crystal."], "by_quantity": ["birefringence: r²SCAN, of the electrons alone, at long wavelengths; in size", "refractive index: r²SCAN, of the electrons alone, at long wavelengths"], "in_general": "Perturbation theory gives the electronic permittivity and, except in most magnets, the Born charges. Where it can't take the ground state's functional, another stands in. Harmonic vibrations give the ions' part. Against measurements, r²SCAN's electronic permittivity was typically 5% off (HSE06's 2%), at worst 31% high or 66% low, and the top frequency 3%. Across 120 crystals, r²SCAN's static permittivity was typically 4% off below 20, and 21% above. Our DFT code gives the electrons' response and force constants. A repeat uses VASP. Our own scripts take slopes where runs give only forces or Berry phases, impose symmetry and sum rules, find the modes, and apply Gonze and Lee's formulas.", "caveats": ["But for a few atoms, the crystal's cell is nearly 10 copies of a smaller one. The smaller cell's bands and phonon branches are folded into this one's zone, so a gap may be direct, or a state or mode lie at Γ, only by that folding.", "The real crystal has Ba and Sr at random. This is an ordered model of it, in a supercell of ten formula units."]}, "notes": ["Our DFT code calculated the response to a field and the vibrations at Γ by perturbation theory in r²SCAN, for the relaxed crystal.", "But for a few atoms, the crystal's cell is nearly 10 copies of a smaller one. The smaller cell's bands and phonon branches are folded into this one's zone, so a gap may be direct, or a state or mode lie at Γ, only by that folding."], "caution": "Some of these results are doubtful; see the notes after them.", "values": {"electronic_permittivity": 5.47, "static_permittivity": null, "refractive_index": 2.339, "birefringence": 0.145, "lowest_optical_vibration_at_Γ_in_cm⁻¹": -121, "highest_vibration_at_Γ_without_the_longitudinal_shift_in_cm⁻¹": 778, "highest_vibration_at_Γ_with_the_longitudinal_shift_in_cm⁻¹": 778}, "structure": {"cell": {"a": 8.867, "c": 8.185}, "sites": [["Ba", "1a", 0, 0, 0], ["Ba", "4d", 0.1995, 0.4007, -0.0005], ["Ba", "4d", 0.1997, 0.4004, 0.5], ["Sr", "1a", 0, 0, 0.4918], ["Ti", "1b", 0.5, 0.5, 0.2413], ["Ti", "1b", 0.5, 0.5, 0.7406], ["Ti", "4d", 0.0998, 0.7012, 0.2426], ["Ti", "4d", 0.0993, 0.7022, 0.7392], ["O", "1b", 0.5, 0.5, 0.0179], ["O", "1b", 0.5, 0.5, 0.5176], ["O", "2c", 0, 0.5, 0.2615], ["O", "2c", 0, 0.5, 0.7578], ["O", "4d", 0.0986, 0.1975, 0.264], ["O", "4d", 0.0991, 0.1988, 0.7591], ["O", "4d", 0.0995, 0.7012, 0.0191], ["O", "4d", 0.0988, 0.7052, 0.5167], ["O", "4d", 0.3003, 0.6011, 0.2606], ["O", "4d", 0.3, 0.6011, 0.7593]], "relaxed_in": "r²SCAN", "starting_structure": "a guess, made by putting Sr on some of the Ba sites of a supercell of BaTiO3"}, "notes_on_the_results": {"notes": ["Electronic permittivity ε∞, with the ions held: 5.69 in the plane of a and b and 5.02 along c, with a mean of 5.47. Well below the gap and above the vibrations, the mean gives a refractive index of 2.339, and the birefringence is 0.145, with the lower index for a field along c.", "Born charges in e, as means over directions, with their range over an element's sites: Ba +2.75 to +2.76, Sr +2.57, Ti +6.33 to +6.36, O −3.16 to −2.77.", "The static permittivity is too unsure to count as a result. A vibration at Γ is imaginary, at 121i cm⁻¹, so in r²SCAN the crystal would distort, unless zero-point motion or heat holds it. The ions' response holds only at a minimum. From the electrons and the real vibrations alone, the static permittivity would be 8.79 in the plane of a and b and 22.8 along c, with a mean of 13.5.", "Optical vibrations at Γ, without the longitudinal shift, run from 121i to 778 cm⁻¹, and number 147. Other imaginary ones lie at 96i cm⁻¹. The lowest one's kinetic energy is 54% O and 45% Ti, and the highest one's 91% O. With the field that a long polar wave brings, the polar vibrations reach 774 cm⁻¹ at most, so the highest frequency is still the 778 of one that isn't polar.", "By site, the lowest vibration's kinetic energy is 19% Ti4, 17% Ti3 and 11% O10."], "on_the_method": {"caveats": ["The static permittivity is too unsure to count as a result. A vibration at Γ is imaginary, at 121i cm⁻¹, so in r²SCAN the crystal would distort, unless zero-point motion or heat holds it.", "Other imaginary ones lie at 96i cm⁻¹."]}}, "run_times": {"this_calculation": ["Our DFT code, r²SCAN DFPT Γ-point phonons, permittivity and Born charges with their ground state (50 atoms, 36 k-points, 4×4×4 k-mesh for the field's response in a reduced basis): 3.5 h on 16 vCPUs (AMD EPYC)."]}}